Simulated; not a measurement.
{"formula": "EuAlH5", "space_group": "P2_12_12_1", "property": "Bader charges", "method": {"name": "r²SCAN, with Bader's analysis of the density", "program": "our DFT code", "known_error": "In our tests on over 100 crystals, our DFT code's and VASP's mean charges of an element differed by 0.01 e in the median, and by about 0.3 e at most, in perchlorates, where our DFT code's match a calculation with all the electrons."}, "notes": ["Sites are numbered by element in the order of the structure's list, and are given only where an element's atoms differ by 0.05 e or more.", "A Bader charge is not an oxidation state: in a salt it's usually smaller, and in an alloy it also counts how the atoms share the space.", "Our own script averages the atoms' charges, and gives any maximum of the density on a bond between two like atoms of a non-metal or metalloid to those atoms.", "The remaining notes are on the crystal's structure and ground state.", "r²SCAN can make the volume of a compound of divalent Eu 5% too small.", "r²SCAN puts europium's filled 4f states too high, so the real gap may be much wider than r²SCAN's.", "r²SCAN can choose the wrong magnetic order, or give one to a crystal that really has none."], "caution": "The crystal's structure or ground state is in some doubt; see the notes after the results.", "structure": {"cell": {"a": 4.404, "b": 5.088, "c": 12.444}, "sites": [["Eu", "4a", 0.2115, 0.1396, 0.3408], ["Al", "4a", 0.1809, 0.1259, 0.0847], ["H", "4a", 0.02, 0.8859, 0.011], ["H", "4a", 0.0193, 0.8704, 0.4925], ["H", "4a", 0.125, 0.628, 0.3271], ["H", "4a", 0.1688, 0.1014, 0.6717], ["H", "4a", 0.1889, 0.6174, 0.6608]], "relaxed_in": "r²SCAN", "starting_structure": "a guess, made by putting other elements into another crystal's structure, and relaxing or resizing it with learned potentials"}, "values": {"mean_charges_e": {"Eu": 1.49, "Al": 2.35, "H": -0.77}, "charges_of_unlike_sites_e": {"H1": -0.75, "H2": -0.82, "H3": -0.75, "H4": -0.76, "H5": -0.76}, "mean_basin_volumes_Å3": {"Eu": 18.8, "Al": 4.5, "H": 9.3}}, "ground_state": {"method": "r²SCAN", "program": "our DFT code", "energy_above_hull_meV_per_atom": 0, "magnetic_order": "ferromagnetic"}, "notes_on_the_results": {"notes": ["The remaining notes are on the crystal's structure and ground state.", "Learned potentials relaxed some other structures of this formula and put them higher, and DFT didn't calculate them, so one may still be lower."]}, "run_times": {"this_property": ["Our DFT code, r²SCAN single point with Bader charges (28 atoms, 168 k-points, spin-polarised): 57 s on 16 vCPUs (Intel Xeon)."]}}